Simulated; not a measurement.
{"material": "Pa-3 PtP₂(110) on Pnnm PtO₂(100)", "family": "junctions of semiconductors and insulators", "design": {"substrate": "PtO2", "film": "PtP2", "fit": 1}, "method": "One abrupt interface between two stoichiometric slabs in vacuum, at 0 K, with the film strained to the substrate. Indices are on the axes of each space group's standard setting. Each crystal was relaxed beforehand in r²SCAN+rVV10 in VASP. The learned potential PET-MAD ranked its faces and endings, and with D3 chose the arrangement, and but for magnetic metals and some other magnets set the film's thinning and inner displacements and each slab's far face, which DFT holds as they are. r²SCAN+rVV10 in our DFT code (PAW, 480 eV, dipole correction) relaxed up to 6 Å on each side of the interface, and the same atoms of each slab alone, for up to three pairs of endings. The values are those of the pair with the highest work of separation less the cost of its two cuts, which is the potential's less what the bare slabs gain in DFT. Band edges are those of the unstrained bulk crystals in HSE06, plus any spin–orbit shift from r²SCAN in VASP, lined up by the atoms' potentials in each slab's middle, and followed to the interface along any field there.", "check_against_measurements": {"summary": "The valence offsets were compared with published measurements on 103 pairs, whatever face was measured, and the conduction offsets on 40, many of them derived from measured gaps. They were 0.91 and 0.93 eV off (root mean square). Half of the valence offsets were within 0.38 eV, but 19 missed by over 1 eV, and the worst by 3.9 eV. Sorted afterwards, those with a face that is said to be made neutral by a partly filled plane, or with a warning of a field, did no better than predicting no change, and those with a gap of over 6 eV were about 1.2 eV off. The work and the dipole are unchecked. About a fifth of the library was added after this comparison: most of its magnets, ordered alloys and semimetals, every crystal of over 24 atoms, and those with Pr, Nd or a noble gas.", "properties": {"valence offset": {"bar": "missed, with a mean error in a change of 0.92 eV, against a bar of 0.35 and 1.76 for predicting no change", "least_change_taken_as_resolved": "0.95 eV"}, "conduction offset": {"bar": "missed, with a mean error in a change of 0.70 eV, against a bar of 0.35 and 1.42 for predicting no change", "least_change_taken_as_resolved": "0.95 eV"}}}, "warnings": ["Nothing tests how far the two crystals would react in time, or whether this interface could be grown. Other faces, endings or oxygen contents can give very different values."], "caution": "Some of these results are doubtful; see the notes after them.", "substrate": {"formula": "PtO2", "space_group": "Pnnm", "lattice_lengths_A": [4.501, 4.525, 3.154], "face": "(100)", "cells_in_the_ending": 1, "outer_planes_before_relaxing": "O, Pt at 0.6 Å, O at 1.3 Å, O at 2.3 Å", "on_the_relaxed_bare_face": "each element's outermost atom lies at a depth of 0.0 Å for O and 0.9 Å for Pt", "hse06_gap_eV": 2.11, "r2scan_rvv10_gap_without_spin_orbit_coupling_eV": 0.87, "spin_orbit_coupling_included": true, "bare_ionisation_energy_eV": 8.12, "bare_electron_affinity_eV": 6.0}, "film": {"formula": "PtP2", "space_group": "Pa-3", "lattice_lengths_A": [5.713, 5.713, 5.713], "face": "(110)", "cells_in_the_ending": 1, "outer_planes_before_relaxing": "P, Pt₂P₂ at 0.9 Å, P₂ at 1.9 Å, Pt₂P₂ at 2.9 Å (the cut goes through a plane of P₂, and leaves it partly filled, with P)", "on_the_relaxed_bare_face": "each element's outermost atom lies at a depth of 0.0 Å for P and 1.1 Å for Pt", "note": "The lattice lengths are the unstrained crystal's, and the bare levels the strained film's.", "hse06_gap_eV": 1.76, "r2scan_rvv10_gap_without_spin_orbit_coupling_eV": 1.41, "spin_orbit_coupling_included": true, "bare_ionisation_energy_eV": 5.83, "bare_electron_affinity_eV": 4.07}, "fit": "1 cell of PtP₂(110) on 3 of PtO₂(100), with [001] along [01-1], in 42.8 Å² and 156 atoms; the film is strained by −3.0% and −4.4% in the plane and +2.6% along its normal", "values": {"valence_offset_eV": 0.09, "conduction_offset_eV": -0.27, "work_of_separation_J_per_m2": 3.03, "shortest_distance_across_A": 1.6, "interface_dipole_eV": -2.2, "alignment": "between types I and II, as the two valence edges are nearly level"}, "standard_errors": {}, "definitions": {"valence_offset_eV": "The film's valence edge less the substrate's.", "conduction_offset_eV": "The film's conduction edge less the substrate's.", "work_of_separation_J_per_m2": "The energy to part the interface into two relaxed slabs, with the film still strained.", "shortest_distance_across_A": "The shortest distance between an atom of the substrate and one of the film.", "interface_dipole_eV": "How far joining raises the film's levels against the substrate's, from where a common vacuum level puts them."}, "search": ["the learned potential PET-MAD, with D3's dispersion, relaxed 32 placings, and has a work of separation of 3.15 J/m² for this one", "PtO₂ ends, before relaxing and in one cell of its face, in O, Pt at 0.6 Å, O at 1.3 Å, O at 2.3 Å", "PtP₂ ends, before relaxing and in one cell of its face, in P, Pt₂P₂ at 0.9 Å, P₂ at 1.9 Å, Pt₂P₂ at 2.9 Å (the cut goes through a plane of P₂, and leaves it partly filled, with P)"], "other_endings": [], "bonding": "shortest distance across 1.60 Å (P–O, the film's atom first); contacts within 1.17 times their covalent radii and 0.7 Å of both atoms' shortest: P–O 7.0 per nm² at 1.60–1.65 Å, Pt–O 2.3 per nm² at 2.06 Å, P–Pt 2.3 per nm² at 2.18 Å, Pt–Pt 4.7 per nm² at 2.70–3.03 Å", "structure": {"cell_A": [[3.154, 4.525, 0.0], [-6.309, 4.525, 0.0], [0.0, 0.0, 60.48]], "symbols": "O Pt O O Pt O O Pt O O Pt O O Pt O O Pt O O Pt O O Pt O O Pt O O Pt O O Pt O O Pt O O Pt O O Pt O O Pt O O Pt O O Pt O O Pt O O Pt O O Pt O O Pt O O Pt O O Pt O O Pt O O Pt O O Pt O O Pt O O Pt O O Pt O O Pt O P Pt Pt P P P P Pt Pt P P P P Pt Pt P P P P Pt Pt P P P P Pt Pt P P P P Pt Pt P P P P Pt Pt P P P P Pt Pt P P P P Pt Pt P P P P Pt Pt P P P P Pt Pt P P P", "substrate_atoms": 90, "positions_from_the_learned_potential_A": [[-3.15, 5.97, 7.57], [-1.58, 6.8, 8.42], [-3.16, 7.9, 9.03], [-1.58, 5.62, 10.01], [-3.15, 4.52, 10.65], [-4.73, 3.44, 11.3], [-3.15, 5.71, 12.26], [-1.58, 6.79, 12.91], [-3.15, 7.87, 13.54], [-1.58, 5.61, 14.53], [-3.15, 4.52, 15.16], [-4.73, 3.44, 15.79], [-3.15, 5.7, 16.78], [-1.58, 6.79, 17.41], [-3.15, 7.87, 18.04], [-1.58, 5.61, 19.03], [-3.15, 4.52, 19.66], [-4.73, 3.44, 20.29], [-3.15, 5.7, 21.28], [-1.58, 6.79, 21.91], [-3.15, 7.87, 22.54], [-1.58, 5.61, 23.53], [-3.16, 4.52, 24.16], [-4.74, 3.47, 24.82], [-3.16, 5.72, 25.74], [-1.58, 6.77, 26.4], [-3.13, 7.81, 27.14], [-1.6, 5.48, 27.91], [-3.36, 4.59, 28.74], [-1.75, 6.46, 30.3], [0.0, 1.44, 7.57], [1.57, 2.27, 8.42], [-0.0, 3.37, 9.03], [-4.73, 5.62, 10.01], [-3.15, 9.05, 10.65], [1.58, 3.44, 11.3], [0.0, 1.19, 12.26], [1.58, 2.26, 12.91], [0.0, 3.35, 13.54], [-4.73, 5.61, 14.53], [0.0, 0.0, 15.16], [1.58, 3.44, 15.79], [0.0, 1.18, 16.78], [1.58, 2.26, 17.41], [0.0, 3.35, 18.04], [-4.73, 5.61, 19.03], [0.0, 0.0, 19.66], [1.58, 3.44, 20.29], [0.0, 1.18, 21.28], [1.58, 2.26, 21.91], [0.0, 3.35, 22.54], [-4.73, 5.61, 23.53], [0.0, 0.01, 24.16], [1.58, 3.45, 24.78], [0.0, 1.18, 25.76], [1.59, 2.29, 26.39], [0.0, 3.27, 27.12], [-4.72, 5.8, 28.09], [-6.11, 4.7, 28.79], [1.78, 3.74, 29.83], [0.0, 5.97, 7.57], [-1.58, 2.27, 8.42], [-3.16, 3.37, 9.03], [1.58, 5.62, 10.01], [0.0, 4.52, 10.65], [-1.58, 3.44, 11.3], [0.0, 5.71, 12.26], [-1.58, 2.26, 12.91], [-3.15, 3.35, 13.54], [1.58, 5.61, 14.53], [-0.0, 4.52, 15.16], [-1.58, 3.44, 15.79], [0.0, 5.7, 16.78], [-1.58, 2.26, 17.41], [-3.15, 3.35, 18.04], [1.58, 5.61, 19.03], [-0.0, 4.52, 19.66], [-1.58, 3.44, 20.29], [0.0, 5.7, 21.28], [-1.58, 2.26, 21.91], [-3.15, 3.35, 22.54], [1.58, 5.61, 23.53], [0.0, 4.52, 24.16], [-1.58, 3.46, 24.82], [0.01, 5.7, 25.76], [-1.58, 2.25, 26.44], [-3.19, 3.28, 27.12], [1.57, 5.58, 28.05], [-0.04, 4.56, 28.72], [-1.72, 3.58, 29.47], [1.86, 2.84, 52.91], [-1.78, 2.73, 51.84], [-5.12, 5.32, 51.85], [-0.55, 6.01, 52.13], [0.2, 3.95, 51.87], [-3.12, 7.92, 51.19], [-3.11, 4.47, 51.0], [1.33, 3.97, 49.77], [-1.84, 6.21, 50.03], [0.8, 1.71, 49.8], [-1.33, 1.7, 49.87], [-3.77, 3.48, 49.12], [-0.64, 4.63, 48.74], [-4.98, 5.08, 47.82], [-1.86, 2.85, 47.85], [2.54, 3.82, 47.79], [-3.0, 6.35, 47.86], [0.08, 5.59, 46.94], [0.08, 2.19, 46.66], [-1.85, 6.23, 45.76], [1.31, 3.97, 45.77], [-2.36, 3.94, 45.77], [-4.49, 3.99, 45.77], [-0.62, 1.21, 44.87], [-3.77, 6.87, 44.59], [-1.85, 2.83, 43.69], [-5.0, 5.1, 43.69], [-0.65, 6.09, 43.69], [0.12, 4.1, 43.69], [-3.07, 7.85, 42.8], [-3.08, 4.46, 42.52], [1.31, 3.97, 41.62], [-1.85, 6.23, 41.62], [0.8, 1.67, 41.62], [-1.33, 1.73, 41.62], [-3.77, 3.48, 40.72], [-0.62, 4.61, 40.44], [-5.0, 5.1, 39.55], [-1.85, 2.84, 39.55], [2.5, 3.83, 39.55], [-3.04, 6.37, 39.54], [0.08, 5.59, 38.65], [0.08, 2.19, 38.37], [-1.85, 6.23, 37.47], [1.31, 3.97, 37.47], [-2.36, 3.94, 37.47], [-4.49, 3.99, 37.47], [-0.62, 1.21, 36.58], [-3.77, 6.87, 36.29], [-1.83, 2.83, 35.41], [-5.01, 5.1, 35.4], [-0.63, 6.08, 35.44], [0.14, 4.09, 35.4], [-3.09, 7.86, 34.52], [-3.07, 4.46, 34.29], [1.33, 3.97, 33.29], [-1.86, 6.22, 33.41], [0.79, 1.67, 33.24], [-1.35, 1.74, 33.31], [-3.8, 3.5, 32.52], [-0.64, 4.56, 32.2], [-4.91, 5.05, 31.22], [-1.92, 2.85, 31.37], [2.56, 3.85, 31.24], [-3.0, 6.34, 31.35], [-0.24, 5.83, 30.5]], "relaxed_positions_A": [[-3.15, 5.97, 7.57], [-1.58, 6.8, 8.42], [-3.16, 7.9, 9.03], [-1.58, 5.62, 10.01], [-3.15, 4.52, 10.65], [-4.73, 3.44, 11.3], [-3.15, 5.71, 12.26], [-1.58, 6.79, 12.91], [-3.15, 7.87, 13.54], [-1.58, 5.61, 14.53], [-3.15, 4.52, 15.16], [-4.73, 3.44, 15.79], [-3.15, 5.7, 16.78], [-1.58, 6.79, 17.41], [-3.15, 7.87, 18.04], [-1.58, 5.61, 19.03], [-3.15, 4.52, 19.66], [-4.73, 3.44, 20.29], [-3.15, 5.7, 21.28], [-1.58, 6.79, 21.91], [-3.15, 7.87, 22.54], [-1.58, 5.61, 23.53], [-3.15, 4.53, 24.16], [-4.74, 3.46, 24.79], [-3.16, 5.72, 25.74], [-1.57, 6.77, 26.39], [-3.13, 7.84, 27.07], [-1.6, 5.45, 27.86], [-3.39, 4.54, 28.69], [-1.81, 6.43, 30.28], [0.0, 1.44, 7.57], [1.57, 2.27, 8.42], [-0.0, 3.37, 9.03], [-4.73, 5.62, 10.01], [-3.15, 9.05, 10.65], [1.58, 3.44, 11.3], [0.0, 1.19, 12.26], [1.58, 2.26, 12.91], [0.0, 3.35, 13.54], [-4.73, 5.61, 14.53], [0.0, 0.0, 15.16], [1.58, 3.44, 15.79], [0.0, 1.18, 16.78], [1.58, 2.26, 17.41], [0.0, 3.35, 18.04], [-4.73, 5.61, 19.03], [0.0, 0.0, 19.66], [1.58, 3.44, 20.29], [0.0, 1.18, 21.28], [1.58, 2.26, 21.91], [0.0, 3.35, 22.54], [-4.73, 5.61, 23.53], [0.0, 0.01, 24.16], [1.58, 3.45, 24.76], [0.01, 1.19, 25.76], [1.6, 2.3, 26.37], [0.01, 3.28, 27.1], [-4.7, 5.8, 28.06], [-6.12, 4.74, 28.8], [1.8, 3.76, 29.84], [0.0, 5.97, 7.57], [-1.58, 2.27, 8.42], [-3.16, 3.37, 9.03], [1.58, 5.62, 10.01], [0.0, 4.52, 10.65], [-1.58, 3.44, 11.3], [0.0, 5.71, 12.26], [-1.58, 2.26, 12.91], [-3.15, 3.35, 13.54], [1.58, 5.61, 14.53], [0.0, 4.52, 15.16], [-1.58, 3.44, 15.79], [0.0, 5.7, 16.78], [-1.58, 2.26, 17.41], [-3.15, 3.35, 18.04], [1.58, 5.61, 19.03], [0.0, 4.52, 19.66], [-1.58, 3.44, 20.29], [0.0, 5.7, 21.28], [-1.58, 2.26, 21.91], [-3.15, 3.35, 22.54], [1.58, 5.61, 23.53], [0.0, 4.53, 24.16], [-1.57, 3.45, 24.8], [0.02, 5.7, 25.77], [-1.57, 2.25, 26.42], [-3.18, 3.32, 27.04], [1.58, 5.54, 28.01], [-0.05, 4.57, 28.71], [-1.72, 3.52, 29.41], [1.85, 2.85, 52.94], [-1.79, 2.74, 51.87], [-5.13, 5.32, 51.88], [-0.56, 6.02, 52.16], [0.19, 3.96, 51.89], [-3.13, 7.92, 51.22], [-3.12, 4.48, 51.03], [1.32, 3.98, 49.8], [-1.85, 6.21, 50.05], [0.78, 1.72, 49.83], [-1.34, 1.71, 49.9], [-3.78, 3.49, 49.15], [-0.66, 4.64, 48.77], [-4.99, 5.09, 47.85], [-1.87, 2.85, 47.88], [2.53, 3.82, 47.82], [-3.02, 6.36, 47.89], [0.07, 5.59, 46.97], [0.07, 2.2, 46.69], [-1.86, 6.24, 45.79], [1.3, 3.97, 45.8], [-2.37, 3.94, 45.8], [-4.5, 4.0, 45.79], [-0.63, 1.22, 44.9], [-3.79, 6.88, 44.62], [-1.86, 2.84, 43.72], [-5.01, 5.11, 43.72], [-0.67, 6.1, 43.72], [0.1, 4.11, 43.72], [-3.09, 7.86, 42.83], [-3.09, 4.46, 42.54], [1.3, 3.97, 41.65], [-1.86, 6.24, 41.65], [0.78, 1.68, 41.65], [-1.35, 1.74, 41.65], [-3.78, 3.48, 40.75], [-0.63, 4.62, 40.47], [-5.01, 5.1, 39.57], [-1.86, 2.84, 39.58], [2.49, 3.83, 39.58], [-3.05, 6.37, 39.57], [0.07, 5.59, 38.68], [0.07, 2.2, 38.4], [-1.86, 6.24, 37.5], [1.3, 3.97, 37.5], [-2.37, 3.94, 37.5], [-4.5, 4.0, 37.5], [-0.63, 1.22, 36.61], [-3.79, 6.88, 36.32], [-1.85, 2.84, 35.44], [-5.02, 5.11, 35.42], [-0.65, 6.1, 35.45], [0.12, 4.1, 35.42], [-3.1, 7.87, 34.54], [-3.09, 4.46, 34.29], [1.31, 3.98, 33.31], [-1.87, 6.23, 33.41], [0.78, 1.68, 33.27], [-1.37, 1.76, 33.33], [-3.82, 3.5, 32.49], [-0.64, 4.57, 32.2], [-4.97, 5.08, 31.22], [-1.93, 2.85, 31.35], [2.54, 3.86, 31.26], [-3.04, 6.36, 31.37], [-0.29, 5.83, 30.47]], "largest_force_eV_per_A": 0.07}, "notes_on_the_results": {"warnings": ["Alone, the slab of PtO₂ has states deep in its gap, as a face that isn't fully reconstructed does. Its bare levels, the dipole and the work may therefore be far from a real surface's, and so may the line-up where the crystals hardly bond.", "Alone, the slab of PtP₂ has states deep in its gap, as a face that isn't fully reconstructed does. Its bare levels, the dipole and the work may therefore be far from a real surface's, and so may the line-up where the crystals hardly bond.", "The joined cell has next to no gap in r²SCAN, so the offsets depend on how the states there are filled.", "The joined cell has rearranged, moving an atom of O in PtO₂ by 1.8 Å, and another search could end elsewhere.", "The crystals have begun to react or mix, and the values include that. These atoms have lost at least half of their shortest bonds to their own crystal, and are bonded to the other: 1 O of PtO₂ (from Pt to P)."]}, "run_times": ["structure search with the learned potential PET-MAD and D3 (156 atoms): 324 s on 16 vCPUs (Intel Xeon).", "r²SCAN+rVV10 potentials and edges of a bulk crystal in our DFT code, 2 runs (6 to 12 atoms): 4 to 5 s each on 16 vCPUs (AMD EPYC).", "HSE06 band edges of a bulk crystal in our DFT code, 2 runs (6 to 12 atoms): 6 to 7 s each on 16 vCPUs (AMD EPYC).", "r²SCAN+rVV10 relaxation of a slab in our DFT code, 3 runs (66 to 156 atoms): 96 to 457 s each on 16 vCPUs (AMD EPYC, Intel Xeon).", "r²SCAN+rVV10 single point of a slab in our DFT code, 3 runs (66 to 156 atoms): 48 to 372 s each on 16 vCPUs (AMD EPYC, Intel Xeon)."]}